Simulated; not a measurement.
{"property": "cleavage with guests", "host": "TiN", "host_structure": "rock-salt", "plane": "(1 0 0)", "guest": "Mn on Ti sites", "coverage": "2.79 per nm², which is 1 in 4 of the plane's own cells", "series": ["The cleavage of rock-salt TiN on (1 0 0), with guests on Ti sites, 1 in 4 cells", "The cleavage of rock-salt TiN on (1 0 0), with Mn on Ti sites"], "definition": "The guests lie in an ordered sheet at the cut. The work of separation is the energy to part the crystal at a cut, per unit area, and so is the sum of the two new faces' energies. The rigid one moves the two sides apart with no atom relaxed, and the traction is its slope with the opening. The relaxed work's change for each guest is the guest's energy on the new face less that in the crystal, which is the segregation energy in Rice and Wang's theory of embrittlement. A negative one weakens the crystal. The number of guests is fixed, as in a fast fracture, and every cell is neutral. The relaxed work takes them from their lowest form in the crystal to their lowest on a face, and the rigid one parts the crystal as it has relaxed around them. The rigid values are those of one cut. The cut one layer further along, or one that leaves the guests on the other half, can be weaker. Other defects of the same atoms in the crystal, such as an interstitial guest beside a vacancy, weren't searched, and may be lower. The z axis is the plane's normal, so a slab's upper face is (1 0 0).", "method": "r²SCAN in VASP 6.6.1 (a patched build), on 48 sites that are 12.7 Å thick, in a cell of 5.98 × 5.98 Å, with about 12.5 Å of vacuum once they're apart. The learned potential PET-MAD ranked the plane's cuts, of which r²SCAN's lowest was taken, and searched the clean faces for a reconstruction in this cell. It then relaxed the guest from the faces' outermost Ti sites, and from each sort of Ti site in the crystal, in 22 relaxations. r²SCAN relaxed the lowest forms, and every value and structure here is DFT's. In the crystal the plane's lattice and the cell's lean were held, and its height relaxed on the coarser mesh, so the traction at no opening isn't quite zero. The guest started from 10.5 and 3.5 μB, which VASP spreads over all its valence electrons, so that its d shell gets under half. In the guest's relaxations, the host's own atoms were given moments only on a face whose clean form has some. Proposed forms in which a layer peels off were left out, since in a metastable crystal they begin another phase. So were clean faces on which the search's heat or hard shakes had put an atom on another element's site, or sunk one metal below another, which takes diffusion. The slab's middle, with 16 of its atoms, was held as in the crystal. The rest was relaxed on 16 k-points, and the energy is on 49 k-points, with Methfessel–Paxton smearing of 0.2 eV and, where its faces differ, a dipole correction. A relaxation had that only if the slab has a gap and its two vacuum levels differ by over 1 eV. The closed cell has the same points in the plane, and its cut was opened by lengthening its third vector, with fewer points along that as it opens, which can move the curve's tail by up to 3% of the work. All values are from plane waves to 600 eV and the PAW datasets Ti_sv_GW, N_GW_new and Mn_sv_GW. Stresses were corrected for the basis's Pulay stress. Moments, parallel on each face, were tried on any d elements among the atoms that lose bonds, and then also on any C or N that loses about three or more. A magnetic state is given if it's over 4 meV lower, so where moments are just setting in, a traction can be too high by a few per cent of the peak. PBEsol, RPBE and r²SCAN+rVV10 repeated the key energies, and the traction at r²SCAN's peak, as single points on its structures, strained to their own lattices, but for r²SCAN+rVV10, which is on r²SCAN's. The other functionals had the starting moments of r²SCAN's magnetic states, and tried no others. Bader's charges are from critic2. Neighbours are listed out to 2.58 Å, or to 1.22 times the nearest one's distance if that is more, and gaps are those on the k-mesh. There is no spin–orbit coupling, zero-point motion or temperature.", "known_errors": "Values of this sort haven't been checked against measurements. In a few tests, a finer k-mesh, a thicker slab or single points in a second code, our DFT code, moved a guest's change in the relaxed work by about 0.01 eV, or under 1% of its cell's work. A harder search of 9 random cases moved none by over 0.01 eV. Those forms are included, but a face, or a guest on a site, may have a lower one too. The changes in the rigid work and the traction depend far more on the guest's form, and on how it lies to the cut: with N in AlN, two equally low forms give the first as 0.0 and −1.0 eV. ", "change_in_the_relaxed_work_eV_per_guest": {"r2SCAN": -0.52, "PBEsol": -0.37, "RPBE": -0.42, "r2SCAN+rVV10": -0.53}, "agreement_on_that_change": "The methods agree on the sign. They span 0.16 eV, or 35% of their mean size.", "change_in_the_relaxed_work_percent": {"r2SCAN": -7.8, "PBEsol": -5.7, "RPBE": -8.9, "r2SCAN+rVV10": -6.6}, "change_in_the_rigid_work_eV_per_guest": {"r2SCAN": -0.61, "PBEsol": -0.6, "RPBE": -0.58, "r2SCAN+rVV10": -0.62}, "change_in_the_peak_traction_percent": {"r2SCAN": -8.9, "PBEsol": -8.4, "RPBE": -9.8, "r2SCAN+rVV10": -8.4}, "agreement_on_the_traction's_change": "The methods agree on the sign. They span 1.4 percentage points, or 16% of their mean size.", "relaxed_work_of_separation_J_per_m2": {"with_guests": {"r2SCAN": 2.73, "PBEsol": 2.81, "RPBE": 1.862, "r2SCAN+rVV10": 3.34}, "clean": {"r2SCAN": 2.96, "PBEsol": 2.98, "RPBE": 2.04, "r2SCAN+rVV10": 3.58}}, "peak_traction_GPa": {"with_guests": {"r2SCAN": 29.2, "PBEsol": 30.7, "RPBE": 24.3, "r2SCAN+rVV10": 31.1}, "clean": {"r2SCAN": 32.0, "PBEsol": 33.5, "RPBE": 26.9, "r2SCAN+rVV10": 34.0}}, "cut": {"bonds_broken_in_the_cell": "8 Ti–N of 2.12 Å", "outermost_atoms": "4 Ti + 4 N on both faces", "gap_between_its_atomic_planes_ang": 2.12}, "perfect_crystal_r2SCAN": {"space_group": "Fm-3m (225)", "conventional_cell_to_which_the_indices_refer": {"a_ang": 4.231}, "atoms": [{"element": "Ti", "neighbours_ang": "6 N at 2.116", "bader_charge_e": 1.83}, {"element": "N", "neighbours_ang": "6 Ti at 2.116", "bader_charge_e": -1.83}]}, "guest_in_the_crystal_r2SCAN": {"distance_from_the_cut's_middle_ang": 1.06, "neighbours_ang": "4 N at 2.147, 2 N at 2.171", "bader_charge_e": 1.35, "moment_muB": 3.91, "expansion_along_the_normal_on_the_coarser_mesh_ang": 0.05, "that_on_the_finer_mesh_estimated_from_its_remaining_stress_ang": 0.02, "starts_on_the_coarser_mesh": [{"start": "one of the search's, from 10.5 μB on the guest", "ended": "as the one given"}, {"start": "one of the search's, from 3.5 μB on the guest", "energy_eV": 0.0}], "structure": {"cell_ang": [[5.984, 0.0, 0.0], [0.0, 5.984, 0.0], [0.0, 0.0, 12.742]], "atoms_ang": ["Ti 2.990 2.990 1.059", "N -1.496 1.496 1.058", "Ti 4.488 4.488 3.218", "N 0.000 2.992 3.186", "Ti 5.982 5.982 5.309", "N 1.496 4.488 5.309", "Ti 7.480 7.480 7.451", "N 2.992 5.984 7.432", "Ti 8.974 8.974 9.559", "N 4.488 7.480 9.560", "N 6.006 8.954 11.680", "Ti 2.990 5.986 1.059", "N -1.496 4.488 1.109", "Ti 4.488 7.480 3.181", "N 0.000 5.984 3.186", "Ti 5.982 8.979 5.309", "N 1.496 7.480 5.309", "Ti 7.480 10.472 7.437", "N 2.992 8.976 7.432", "Ti 8.974 11.970 9.559", "N 4.488 10.472 9.509", "Ti 10.472 13.464 11.680", "N 6.006 11.990 11.680", "Ti 5.986 2.990 1.059", "N 1.496 1.496 1.051", "Ti 7.480 4.488 3.181", "N 2.992 2.992 3.186", "Ti 8.979 5.982 5.309", "N 4.488 4.488 5.309", "Ti 10.472 7.480 7.437", "N 5.984 5.984 7.432", "Ti 11.970 8.974 9.559", "N 7.480 7.480 9.567", "Ti 13.464 10.472 11.680", "N 8.954 8.954 11.680", "Ti 5.986 5.986 1.059", "N 1.496 4.488 1.058", "Ti 7.480 7.480 3.167", "N 2.992 5.984 3.186", "Ti 8.979 8.979 5.309", "N 4.488 7.480 5.309", "Ti 10.472 10.472 7.400", "N 5.984 8.976 7.432", "Ti 11.970 11.970 9.559", "N 7.480 10.472 9.560", "Ti 13.464 13.464 11.680", "N 8.954 11.990 11.680", "Mn 10.472 10.472 11.680"]}}, "guest_on_a_face_r2SCAN": {"face": "upper", "height_over_the_host's_outermost_atom_ang": 0.09, "neighbours_ang": "4 N at 2.170, 1 N at 2.233", "bader_charge_e": 1.33, "moment_muB": 4.03, "work_function_eV": {"upper_face": 2.86, "lower_face": 2.76}, "moment_muB_per_cell": 4.37, "starts_on_the_coarser_mesh": [{"start": "one of the search's, from 10.5 μB on the guest", "ended": "as the one given"}, {"start": "one of the search's, from 3.5 μB on the guest", "energy_eV": 0.0}], "structure": {"cell_ang": [[5.984, 0.0, 0.0], [0.0, 5.984, 0.0], [0.0, 0.0, 23.1]], "atoms_ang": ["Ti 2.992 2.990 6.371", "N -1.495 1.495 6.194", "Ti 4.489 4.488 8.392", "N 0.001 2.991 8.359", "Ti 5.985 5.984 10.481", "N 1.497 4.488 10.481", "Ti 7.481 7.480 12.597", "N 2.993 5.984 12.597", "Ti 9.002 9.001 14.698", "N 4.489 7.480 14.723", "N 6.021 8.939 16.850", "Ti 2.992 5.985 6.371", "N -1.495 4.488 6.214", "Ti 4.489 7.480 8.370", "N 0.001 5.984 8.359", "Ti 5.985 8.976 10.481", "N 1.497 7.480 10.481", "Ti 7.481 10.472 12.597", "N 2.993 8.976 12.597", "Ti 9.002 11.942 14.698", "N 4.489 10.472 14.709", "Ti 10.473 13.464 16.698", "N 6.021 12.004 16.850", "Ti 5.986 2.990 6.371", "N 1.497 1.495 6.209", "Ti 7.481 4.488 8.370", "N 2.993 2.991 8.359", "Ti 8.977 5.984 10.481", "N 4.489 4.488 10.481", "Ti 10.473 7.480 12.597", "N 5.985 5.984 12.597", "Ti 11.944 9.001 14.698", "N 7.481 7.480 14.738", "Ti 13.465 10.472 16.698", "N 8.940 8.939 16.850", "Ti 5.986 5.985 6.371", "N 1.497 4.488 6.194", "Ti 7.481 7.480 8.387", "N 2.993 5.984 8.359", "Ti 8.977 8.976 10.481", "N 4.489 7.480 10.481", "Ti 10.473 10.472 12.597", "N 5.985 8.976 12.597", "Ti 11.944 11.942 14.698", "N 7.481 10.472 14.723", "Ti 13.465 13.464 16.704", "N 8.940 12.004 16.850", "Mn 10.473 10.472 16.942"]}}, "clean_slab_r2SCAN": {"work_function_eV": 2.76, "largest_move_from_the_crystal's_sites_ang": 0.13}, "rigid_opening_with_guests_r2SCAN": {"columns": ["opening_ang", "energy_J_per_m2", "traction_GPa", "largest_moment_muB"], "rows": ["0 | 0.0 | 0.66 | 3.91", "0.25 | 0.436 | 27.1 | 3.95", "0.38 | 0.808 | 29.2 | 3.96", "0.45 | 1.013 | 28.9 | 3.96", "0.65 | 1.561 | 25.1 | 3.96", "0.9 | 2.114 | 18.2 | 3.95", "1.4 | 2.75 | 7.88 | 3.93", "2.2 | 3.115 | 2.44 | 3.92", "apart | 3.369 | – | 3.93"]}, "rigid_opening_clean_r2SCAN": {"columns": ["opening_ang", "energy_J_per_m2", "traction_GPa"], "rows": ["0 | 0.0 | -0.44", "0.25 | 0.461 | 29.4", "0.38 | 0.867 | 32.0", "0.45 | 1.091 | 31.7", "0.65 | 1.693 | 27.5", "0.9 | 2.293 | 19.7", "1.4 | 2.967 | 8.1", "2.2 | 3.341 | 2.48", "apart | 3.642 | –"]}, "run_times": ["r²SCAN relaxation of the crystal, in VASP (2 atoms): 165 s on 16 vCPUs (AMD EPYC).", "a search of cuts and their faces on the learned potential PET-MAD (12 atoms): 107 s on 16 vCPUs (AMD EPYC).", "r²SCAN relaxation of a slab, in VASP (12 atoms): 545 s on 16 vCPUs (AMD EPYC).", "r²SCAN trial of moments, in VASP (12 atoms): 229 s on 16 vCPUs (AMD EPYC).", "r²SCAN relaxation of a slab, from a shake, in VASP (12 atoms): 554 s on 16 vCPUs (AMD EPYC).", "a search of faces in a wider cell on the learned potential PET-MAD (48 atoms): 321 s on 16 vCPUs (Intel Xeon).", "r²SCAN relaxation of a slab, in VASP, 3 runs (48 atoms): 872 to 4,769 s each on 32 vCPUs (AMD EPYC, Intel Xeon).", "r²SCAN trial of moments, in VASP (48 atoms): 2,913 s on 32 vCPUs (Intel Xeon).", "r²SCAN relaxation of a slab, from a shake, in VASP (48 atoms): 5,704 s on 32 vCPUs (AMD EPYC).", "a search of a guest's sites on the learned potential PET-MAD (48 atoms): 92 s on 16 vCPUs (AMD EPYC).", "r²SCAN single point of the closed cell, in VASP, 3 runs (48 atoms): 550 to 2,408 s each on 32 vCPUs (AMD EPYC, Intel Xeon).", "r²SCAN single point of a slab, in VASP, 4 runs (48 atoms): 1,246 to 12,996 s each on 32 vCPUs (AMD EPYC, Intel Xeon).", "r²SCAN single point of a partly opened cut, in VASP, 14 runs (48 atoms): 1,001 to 3,041 s each on 32 vCPUs (AMD EPYC, Intel Xeon).", "PBEsol relaxation of the crystal, in VASP (2 atoms): 27 s on 16 vCPUs (AMD EPYC).", "PBEsol single point of the closed cell, in VASP, 2 runs (48 atoms): 704 to 1,242 s each on 32 vCPUs (AMD EPYC).", "PBEsol single point of a slab, in VASP, 4 runs (48 atoms): 696 to 2,343 s each on 32 vCPUs (AMD EPYC, Intel Xeon).", "PBEsol single point of a partly opened cut, in VASP, 2 runs (48 atoms): 617 to 1,540 s each on 32 vCPUs (AMD EPYC, Intel Xeon).", "RPBE relaxation of the crystal, in VASP (2 atoms): 20 s on 16 vCPUs (AMD EPYC).", "RPBE single point of the closed cell, in VASP, 2 runs (48 atoms): 833 to 2,144 s each on 32 vCPUs (AMD EPYC).", "RPBE single point of a slab, in VASP, 4 runs (48 atoms): 942 to 2,760 s each on 32 vCPUs (AMD EPYC, Intel Xeon).", "RPBE single point of a partly opened cut, in VASP, 2 runs (48 atoms): 990 to 2,112 s each on 32 vCPUs (AMD EPYC).", "r²SCAN+rVV10 single point of the closed cell, in VASP, 2 runs (48 atoms): 923 to 1,730 s each on 32 vCPUs (AMD EPYC).", "r²SCAN+rVV10 single point of a slab, in VASP, 4 runs (48 atoms): 1,050 to 5,659 s each on 32 vCPUs (AMD EPYC, Intel Xeon).", "r²SCAN+rVV10 single point of a partly opened cut, in VASP, 2 runs (48 atoms): 1,867 to 2,535 s each on 32 vCPUs (AMD EPYC).", "r²SCAN relaxation of the crystal with its guest, in VASP, 2 runs (48 atoms): 3,562 to 11,124 s each on 32 vCPUs (AMD EPYC)."]}